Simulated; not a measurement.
{"series": "Core-level shifts of the host's atoms around a guest on a site of Si next to O on a site of N in orthorhombic Si₂N₂O", "what_changes": "the guest and the charge, and with them at times the shape or the kind of site", "about": "These values are gathered from the members' own records, and the series may have further members that aren't given here. A pair of members is compared in the methods that have both. The methods disagree on it if two put it in opposite orders, each by more than any stated margin, and it's otherwise too close to tell if one is within that margin. Signs are counted likewise. A percentage is null where the mean size is within the margin. Agreement between methods doesn't show that they're right.", "quantities": [{"quantity": "the O 1s shift of any O that is bonded to H, or else of the defect's own O, or else of the one whose bonds it changes most, or if our count of bonds finds none, of the one within 5.5 Å that has the largest initial-state shift, against its own site in the perfect crystal (or, if it's on none, the mean of the sites), in eV", "methods_and_checks": ["Each is a ΔSCF shift in VASP, with a whole core hole, on r²SCAN's structure in a cell of 160 sites, and is positive for a higher binding energy. A small v is a vacancy. This method missed its lab check: r²SCAN's shifts of hosts' atoms were a mean 56% off those measured for the same bonds at surfaces, at interfaces and in films, mostly too large at charged defects and too small at neutral ones, and its shifts of guests were 89% off. That of Si–H in silicon had the wrong sign, and no metal's line was checked."], "members": [{"member": "Al_Si–O_N(0)", "note": "The O is part of the defect itself, on no site of O's own or sharing one, and has 2 Si at 1.72 to 1.73 Å and 1 Al at 1.88 Å. Another O's initial-state shift in r²SCAN is the other way, -0.94 eV against this one's +1.77.", "r²SCAN": 1.73, "HSE06": 1.77, "PBEsol": 1.68}, {"member": "B_Si–O_N(0)", "note": "The O is part of the defect itself, on no site of O's own or sharing one, and has 2 Si at 1.64 to 1.65 Å.", "r²SCAN": 0.37, "HSE06": 0.39, "PBEsol": 0.38}], "agreement": {"margin": 0.1, "all methods": {"on_each_member's_sign": {"agree": 2, "disagree": 0}, "on_each_pair's_order": {"agree": 1, "disagree": 0}}, "HSE06 against r²SCAN": {"on_each_member's_sign": {"agree": 2, "disagree": 0}, "on_each_pair's_order": {"agree": 1, "disagree": 0}, "mean_difference": 0.03, "mean_absolute_difference_as_percent_of_the_mean_size": 2.9, "mean_absolute_difference_in_changes_between_members_as_percent_of_their_mean_size": 1.5}, "PBEsol against r²SCAN": {"on_each_member's_sign": {"agree": 2, "disagree": 0}, "on_each_pair's_order": {"agree": 1, "disagree": 0}, "mean_difference": -0.02, "mean_absolute_difference_as_percent_of_the_mean_size": 2.9, "mean_absolute_difference_in_changes_between_members_as_percent_of_their_mean_size": 4.4}}}]}